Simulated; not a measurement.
{"material": "P4/mmm NbRu(110) on R-3m Al₄C₃(0001)", "family": "metals on semiconductors and insulators", "design": {"substrate": "Al4C3", "film": "NbRu", "fit": 1}, "method": "One abrupt interface between two stoichiometric slabs in vacuum, at 0 K, with the film strained to the substrate. Indices are on the axes of each space group's standard setting. Each crystal was relaxed beforehand in r²SCAN+rVV10 in VASP. The learned potential PET-MAD ranked its faces and endings, and with D3 chose the arrangement, and but for magnetic metals and some other magnets set the film's thinning and inner displacements and each slab's far face, which DFT holds as they are. r²SCAN+rVV10 in our DFT code (PAW, 480 eV, dipole correction) relaxed up to 6 Å on each side of the interface, and the same atoms of each slab alone, for up to three pairs of endings. The values are those of the pair with the highest work of separation less the cost of its two cuts, which is the potential's less what the bare slabs gain in DFT. Band edges are those of the unstrained bulk crystals in HSE06, plus any spin–orbit shift from r²SCAN in VASP, lined up by the atoms' potentials in each slab's middle, and followed to the interface along any field there.", "check_against_measurements": {"summary": "The barriers were compared with published measurements on 249 pairs, whatever face was measured and with a pair's two barriers related by its measured gap, and were 0.45 eV off for electrons and 0.53 for holes (root mean square), with the largest misses on wide gaps. Their differences between two substrates under one metal beat predicting none, though for electrons only narrowly without the gaps of over 5 eV, but those between two metals on one substrate didn't: they were 0.44 eV off against 0.38, though 70% of those measured at 0.2 eV or more had the right sign. The works were compared with those of 62 pairs, mostly from liquid drops on ceramics or glass and then raised by 28% (the median by which the solid metals' calculated surface energies exceed their liquids' measured surface tensions), and were 0.76 J/m² too high on average, most of all on nitrides, SiC and diamond, and their differences were worse than predicting none (1.04 against 0.54 J/m²). The dipole is unchecked. Where two metals' barriers were calculated to differ by 0.65 eV or more, the measured difference was typically a third of that, so a ranking of metals is the calculation's, and may not hold in real contacts. The 25 electron barriers that were calculated at 0.6 eV or less, with 1.5 eV or more for holes, were 0.5 eV too low on average. About a fifth of the library was added after this comparison: most of its magnets, ordered alloys and semimetals, every crystal of over 24 atoms, and those with Pr, Nd or a noble gas. Eleven electron barriers with those metals, seven of them Cr's, were then 0.77 eV off, or 0.43 without Cr on BN, which was 2.2 eV too low. Three more were stopped unfinished.", "properties": {"electron barrier": {"bar": "missed, with an error in a change of substrate of 0.63 eV, against a bar of 0.40 and 1.31 for predicting no change", "least_change_taken_as_resolved": "0.65 eV"}, "hole barrier": {"bar": "missed, with an error in a change of substrate of 0.80 eV, against a bar of 0.40 and 1.71 for predicting no change", "least_change_taken_as_resolved": "0.8 eV"}}, "failed": {"a barrier's change between two metals on one substrate": "an error of 0.44 eV, against a bar of 0.40 and 0.38 for predicting no change", "work of separation": "an error in a change of 1.04 J/m², against a bar of 0.45 and 0.54 for predicting no change"}}, "known_limit": "Against measurements of liquid metals on crystals with a gap, this method's works of separation did worse than predicting no change. They are those of ideal, clean faces, and can be many times the measured ones, above all on diamond, SiC and nitrides. Our DFT code often warns that a k-mesh, which is shifted off Γ, lacks the crystal's symmetry. For 107 bulk crystals with that warning, the HSE06 gaps were within 0.1 eV of VASP's. Its effect on the slabs is untested.", "warnings": ["Nothing tests how far the two crystals would react in time, or whether this interface could be grown. Other faces, endings or oxygen contents can give very different values."], "substrate": {"formula": "Al4C3", "space_group": "R-3m", "lattice_lengths_A": [3.33, 3.33, 24.898], "face": "(0001)", "cells_in_the_ending": 1, "outer_planes_before_relaxing": "Al, C at 0.3 Å, Al at 2.2 Å", "on_the_relaxed_bare_face": "each element's outermost atom lies at a depth of 0.0 Å for Al and 0.2 Å for C", "hse06_gap_eV": 2.14, "r2scan_rvv10_gap_without_spin_orbit_coupling_eV": 1.67, "spin_orbit_coupling_included": false, "bare_ionisation_energy_eV": 4.65, "bare_electron_affinity_eV": 2.51}, "film": {"formula": "NbRu", "space_group": "P4/mmm", "lattice_lengths_A": [3.039, 3.039, 3.399], "face": "(110)", "cells_in_the_ending": 1, "outer_planes_before_relaxing": "NbRu, NbRu at 2.1 Å", "on_the_relaxed_bare_face": "each element's outermost atom lies at a depth of 0.0 Å for Nb and 0.3 Å for Ru", "note": "The lattice lengths are the unstrained crystal's, and the bare levels the strained film's.", "bare_work_function_eV": 4.37}, "fit": "4 cells of NbRu(110) on 6 of Al₄C₃(0001), with [001] along [1-210], in 57.6 Å² and 174 atoms; the film is strained by +0.7% and −2.0% in the plane and +1.5% along its normal", "values": {"electron_barrier_eV": 0.51, "hole_barrier_eV": 1.64, "work_of_separation_J_per_m2": 2.39, "shortest_distance_across_A": 2.29, "interface_dipole_eV": 1.36}, "standard_errors": {}, "definitions": {"electron_barrier_eV": "The substrate's conduction edge less the Fermi level.", "hole_barrier_eV": "The Fermi level less the substrate's valence edge.", "work_of_separation_J_per_m2": "The energy to part the interface into two relaxed slabs, with the film still strained.", "shortest_distance_across_A": "The shortest distance between an atom of the substrate and one of the film.", "interface_dipole_eV": "How far joining raises the film's levels against the substrate's, from where a common vacuum level puts them."}, "search": ["the learned potential PET-MAD, with D3's dispersion, relaxed 32 placings, and has a work of separation of 2.67 J/m² for this one", "Al₄C₃ ends, before relaxing and in one cell of its face, in Al, C at 0.3 Å, Al at 2.2 Å", "NbRu ends, before relaxing and in one cell of its face, in NbRu, NbRu at 2.1 Å"], "other_endings": [], "bonding": "shortest distance across 2.29 Å (Nb–C, the film's atom first); contacts within 1.17 times their covalent radii and 0.7 Å of both atoms' shortest: Nb–C 6.9 per nm² at 2.29–2.38 Å, Ru–C 3.5 per nm² at 2.39 Å, Ru–Al 13.9 per nm² at 2.58–2.89 Å, Nb–Al 17.4 per nm² at 2.67–3.08 Å", "structure": {"cell_A": [[3.33, 0.0, 0.0], [0.0, 17.305, 0.0], [0.0, 0.0, 50.4]], "symbols": "Al C Al C Al C Al Al C Al C Al C Al Al C Al C Al C Al Al C Al C Al C Al Al C Al C Al C Al Al C Al C Al C Al Al C Al C Al C Al Al C Al C Al C Al Al C Al C Al C Al Al C Al C Al C Al Al C Al C Al C Al Al C Al C Al C Al Al C Al C Al C Al Al C Al C Al C Al Al C Al C Al C Al Al C Al C Al C Al Al C Al C Al C Al Al C Al C Al C Al Nb Ru Nb Ru Nb Ru Nb Ru Nb Ru Nb Ru Nb Ru Nb Ru Nb Ru Nb Ru Nb Ru Nb Ru Nb Ru Nb Ru Nb Ru Nb Ru Nb Ru Nb Ru Nb Ru Nb Ru Nb Ru Nb Ru Nb Ru Nb Ru", "substrate_atoms": 126, "positions_from_the_learned_potential_A": [[3.33, 1.92, 7.12], [3.33, 17.3, 7.35], [0.0, 17.3, 9.3], [3.33, 1.92, 10.3], [1.67, 0.96, 11.28], [1.67, 0.96, 13.19], [3.33, 1.92, 13.53], [1.67, 0.96, 15.35], [0.0, 1.92, 15.69], [0.0, 1.92, 17.6], [1.67, 0.96, 18.59], [1.67, 2.88, 19.58], [1.67, 2.88, 21.49], [1.67, 0.96, 21.83], [3.33, 0.0, 23.65], [1.67, 0.96, 23.98], [1.61, 0.96, 25.9], [0.02, 0.0, 26.95], [3.22, 1.91, 27.87], [3.09, 1.95, 29.81], [1.4, 2.95, 29.97], [1.66, 4.8, 7.12], [1.66, 2.88, 7.35], [1.67, 2.88, 9.3], [1.67, 4.8, 10.3], [0.0, 3.84, 11.28], [3.33, 3.85, 13.19], [1.67, 4.81, 13.53], [3.33, 3.85, 15.35], [1.67, 4.81, 15.69], [1.67, 4.81, 17.6], [3.33, 3.85, 18.59], [3.33, 5.77, 19.58], [3.33, 5.77, 21.49], [3.33, 3.85, 21.83], [1.67, 2.88, 23.65], [0.0, 3.85, 23.98], [3.27, 3.83, 25.88], [1.58, 2.87, 26.89], [1.56, 4.82, 27.78], [1.47, 4.83, 29.66], [3.14, 5.68, 30.0], [3.33, 7.69, 7.12], [3.33, 5.76, 7.35], [0.0, 5.76, 9.3], [3.33, 7.69, 10.3], [1.67, 6.73, 11.28], [1.67, 6.73, 13.19], [3.33, 7.69, 13.53], [1.67, 6.73, 15.35], [0.0, 7.69, 15.69], [0.0, 7.69, 17.6], [1.67, 6.73, 18.59], [1.67, 8.65, 19.58], [1.67, 8.65, 21.49], [1.67, 6.73, 21.83], [3.33, 5.77, 23.65], [1.67, 6.73, 23.98], [1.63, 6.76, 25.89], [3.25, 5.79, 26.87], [3.23, 7.68, 27.94], [3.07, 7.65, 29.89], [1.42, 8.72, 30.27], [1.66, 10.57, 7.12], [1.66, 8.65, 7.35], [1.67, 8.65, 9.3], [1.67, 10.57, 10.3], [0.0, 9.61, 11.28], [3.33, 9.61, 13.19], [1.67, 10.58, 13.53], [3.33, 9.61, 15.35], [1.67, 10.58, 15.69], [1.67, 10.58, 17.6], [3.33, 9.61, 18.59], [3.33, 11.54, 19.58], [3.33, 11.54, 21.49], [3.33, 9.61, 21.83], [1.67, 8.65, 23.65], [0.0, 9.61, 23.98], [0.06, 9.61, 25.9], [1.64, 8.65, 26.95], [1.78, 10.56, 27.87], [1.91, 10.61, 29.81], [0.26, 11.61, 29.96], [3.33, 13.46, 7.12], [3.33, 11.53, 7.35], [0.0, 11.53, 9.3], [3.33, 13.46, 10.3], [1.67, 12.49, 11.28], [1.67, 12.5, 13.19], [3.33, 13.46, 13.53], [1.67, 12.5, 15.35], [0.0, 13.46, 15.69], [0.0, 13.46, 17.6], [1.67, 12.5, 18.59], [1.67, 14.42, 19.58], [1.67, 14.42, 21.49], [1.67, 12.5, 21.83], [3.33, 11.54, 23.65], [1.67, 12.5, 23.98], [1.73, 12.48, 25.88], [0.08, 11.52, 26.89], [0.1, 13.48, 27.78], [0.2, 13.48, 29.66], [1.86, 14.33, 30.01], [1.66, 16.34, 7.12], [1.66, 14.42, 7.35], [1.67, 14.42, 9.3], [1.67, 16.34, 10.3], [0.0, 15.38, 11.28], [3.33, 15.38, 13.19], [1.67, 16.34, 13.53], [3.33, 15.38, 15.35], [1.67, 16.34, 15.69], [1.67, 16.34, 17.6], [3.33, 15.38, 18.59], [3.33, 17.31, 19.58], [3.33, 17.31, 21.49], [3.33, 15.38, 21.83], [1.67, 14.42, 23.65], [0.0, 15.38, 23.98], [0.04, 15.41, 25.89], [1.74, 14.44, 26.88], [1.77, 16.34, 27.94], [1.93, 16.3, 29.9], [0.25, 0.07, 30.27], [2.5, 0.5, 43.28], [0.85, 15.63, 43.09], [2.5, 2.66, 41.08], [0.83, 0.49, 41.05], [2.5, 0.5, 38.85], [0.83, 2.66, 38.86], [2.59, 2.73, 36.66], [0.83, 0.5, 36.75], [2.5, 0.49, 34.72], [1.05, 2.78, 34.44], [2.92, 2.45, 32.12], [0.79, 0.44, 32.78], [2.5, 13.48, 43.28], [0.85, 11.31, 43.09], [2.5, 15.64, 41.08], [0.83, 13.47, 41.05], [2.5, 13.48, 38.85], [0.83, 15.64, 38.86], [2.42, 15.56, 36.66], [0.74, 13.46, 36.64], [2.26, 13.47, 34.25], [0.65, 15.47, 34.46], [2.19, 15.88, 32.15], [0.41, 13.41, 32.05], [2.5, 9.15, 43.28], [0.85, 6.98, 43.09], [2.5, 11.31, 41.08], [0.83, 9.15, 41.05], [2.5, 9.15, 38.85], [0.83, 11.31, 38.86], [2.41, 11.38, 36.66], [0.83, 9.15, 36.75], [2.49, 9.14, 34.71], [0.61, 11.43, 34.44], [2.08, 11.1, 32.11], [0.88, 9.1, 32.77], [2.5, 4.82, 43.28], [0.85, 2.66, 43.09], [2.5, 6.98, 41.08], [0.83, 4.82, 41.05], [2.5, 4.82, 38.85], [0.83, 6.99, 38.86], [2.58, 6.91, 36.67], [0.92, 4.81, 36.64], [2.74, 4.82, 34.26], [1.02, 6.83, 34.46], [2.81, 7.22, 32.15], [1.26, 4.76, 32.05]], "relaxed_positions_A": [[3.33, 1.92, 7.12], [3.33, 17.3, 7.35], [0.0, 17.3, 9.3], [3.33, 1.92, 10.3], [1.67, 0.96, 11.28], [1.67, 0.96, 13.19], [3.33, 1.92, 13.53], [1.67, 0.96, 15.35], [0.0, 1.92, 15.69], [0.0, 1.92, 17.6], [1.67, 0.96, 18.59], [1.67, 2.88, 19.58], [1.67, 2.88, 21.49], [1.67, 0.96, 21.83], [3.33, 0.0, 23.65], [1.67, 0.96, 23.98], [1.61, 0.95, 25.9], [0.03, -0.0, 26.93], [3.21, 1.9, 27.89], [3.06, 1.95, 29.83], [1.38, 2.94, 30.01], [1.66, 4.8, 7.12], [1.66, 2.88, 7.35], [1.67, 2.88, 9.3], [1.67, 4.8, 10.3], [0.0, 3.84, 11.28], [3.33, 3.85, 13.19], [1.67, 4.81, 13.53], [3.33, 3.85, 15.35], [1.67, 4.81, 15.69], [1.67, 4.81, 17.6], [3.33, 3.85, 18.59], [3.33, 5.77, 19.58], [3.33, 5.77, 21.49], [3.33, 3.85, 21.83], [1.67, 2.88, 23.65], [0.0, 3.85, 23.98], [3.27, 3.83, 25.89], [1.58, 2.87, 26.88], [1.55, 4.82, 27.81], [1.43, 4.81, 29.7], [3.1, 5.66, 30.05], [3.33, 7.69, 7.12], [3.33, 5.76, 7.35], [0.0, 5.76, 9.3], [3.33, 7.69, 10.3], [1.67, 6.73, 11.28], [1.67, 6.73, 13.19], [3.33, 7.69, 13.53], [1.67, 6.73, 15.35], [0.0, 7.69, 15.69], [0.0, 7.69, 17.6], [1.67, 6.73, 18.59], [1.67, 8.65, 19.58], [1.67, 8.65, 21.49], [1.67, 6.73, 21.83], [3.33, 5.77, 23.65], [1.67, 6.73, 23.98], [1.62, 6.75, 25.9], [3.25, 5.78, 26.87], [3.2, 7.68, 27.97], [3.02, 7.64, 29.93], [1.36, 8.73, 30.31], [1.66, 10.57, 7.12], [1.66, 8.65, 7.35], [1.67, 8.65, 9.3], [1.67, 10.57, 10.3], [0.0, 9.61, 11.28], [3.33, 9.61, 13.19], [1.67, 10.58, 13.53], [3.33, 9.61, 15.35], [1.67, 10.58, 15.69], [1.67, 10.58, 17.6], [3.33, 9.61, 18.59], [3.33, 11.54, 19.58], [3.33, 11.54, 21.49], [3.33, 9.61, 21.83], [1.67, 8.65, 23.65], [0.0, 9.61, 23.98], [0.06, 9.61, 25.9], [1.64, 8.65, 26.93], [1.78, 10.56, 27.89], [1.93, 10.6, 29.83], [0.28, 11.59, 30.01], [3.33, 13.46, 7.12], [3.33, 11.53, 7.35], [0.0, 11.53, 9.3], [3.33, 13.46, 10.3], [1.67, 12.49, 11.28], [1.67, 12.5, 13.19], [3.33, 13.46, 13.53], [1.67, 12.5, 15.35], [0.0, 13.46, 15.69], [0.0, 13.46, 17.6], [1.67, 12.5, 18.59], [1.67, 14.42, 19.58], [1.67, 14.42, 21.49], [1.67, 12.5, 21.83], [3.33, 11.54, 23.65], [1.67, 12.5, 23.98], [1.73, 12.48, 25.89], [0.08, 11.53, 26.88], [0.12, 13.47, 27.81], [0.24, 13.46, 29.7], [1.9, 14.32, 30.05], [1.66, 16.34, 7.12], [1.66, 14.42, 7.35], [1.67, 14.42, 9.3], [1.67, 16.34, 10.3], [0.0, 15.38, 11.28], [3.33, 15.38, 13.19], [1.67, 16.34, 13.53], [3.33, 15.38, 15.35], [1.67, 16.34, 15.69], [1.67, 16.34, 17.6], [3.33, 15.38, 18.59], [3.33, 17.31, 19.58], [3.33, 17.31, 21.49], [3.33, 15.38, 21.83], [1.67, 14.42, 23.65], [0.0, 15.38, 23.98], [0.04, 15.41, 25.9], [1.75, 14.43, 26.87], [1.79, 16.34, 27.97], [1.98, 16.29, 29.93], [0.3, 0.08, 30.31], [2.5, 0.53, 43.33], [0.85, 15.66, 43.14], [2.5, 2.69, 41.13], [0.83, 0.52, 41.1], [2.5, 0.53, 38.9], [0.83, 2.69, 38.9], [2.58, 2.77, 36.71], [0.83, 0.54, 36.85], [2.53, 0.48, 34.8], [1.1, 2.76, 34.47], [2.89, 2.42, 32.16], [0.82, 0.46, 32.8], [2.5, 13.51, 43.33], [0.85, 11.34, 43.14], [2.5, 15.67, 41.13], [0.83, 13.5, 41.1], [2.5, 13.51, 38.9], [0.83, 15.67, 38.9], [2.42, 15.57, 36.71], [0.71, 13.48, 36.61], [2.27, 13.47, 34.29], [0.61, 15.49, 34.47], [2.21, 15.9, 32.17], [0.41, 13.41, 32.08], [2.5, 9.18, 43.33], [0.85, 7.01, 43.14], [2.5, 11.34, 41.13], [0.83, 9.18, 41.1], [2.5, 9.18, 38.9], [0.83, 11.34, 38.9], [2.42, 11.42, 36.71], [0.83, 9.19, 36.85], [2.47, 9.13, 34.8], [0.57, 11.41, 34.47], [2.11, 11.07, 32.15], [0.85, 9.12, 32.8], [2.5, 4.85, 43.33], [0.85, 2.69, 43.14], [2.5, 7.01, 41.13], [0.83, 4.85, 41.1], [2.5, 4.85, 38.9], [0.83, 7.02, 38.9], [2.58, 6.92, 36.71], [0.96, 4.83, 36.61], [2.73, 4.81, 34.29], [1.06, 6.83, 34.47], [2.79, 7.24, 32.17], [1.25, 4.76, 32.08]], "largest_force_eV_per_A": 0.049}, "run_times": ["structure search with the learned potential PET-MAD and D3 (174 atoms): 464 s on 16 vCPUs (AMD EPYC).", "r²SCAN+rVV10 potentials and edges of a bulk crystal in our DFT code (7 atoms): 5 s on 16 vCPUs (AMD EPYC).", "HSE06 band edges of a bulk crystal in our DFT code (7 atoms): 17 s on 16 vCPUs (AMD EPYC).", "r²SCAN+rVV10 relaxation of a slab in our DFT code, 3 runs (48 to 174 atoms): 81 to 1,854 s each on 16 vCPUs (AMD EPYC, Intel Xeon).", "r²SCAN+rVV10 single point of a slab in our DFT code, 3 runs (48 to 174 atoms): 46 to 367 s each on 16 vCPUs (AMD EPYC, Intel Xeon)."]}